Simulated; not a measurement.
{"property": "how strain changes a point defect's energies", "host": "silicon", "formula": "Si", "defect": "Zn on a site of Si paired with an interstitial Co", "symbol": "Zn_Si–Co_i", "method": "Plane-wave PAW DFT, in a supercell of 256 sites with one k-point away from Γ, Gaussian smearing of 0.01 eV and no symmetry, at 0 K and without vibrations, dispersion or spin–orbit coupling. Each charge starts from its own lowest site, structure and spin, which a search of many sites, rebonded shapes and random moves had found in r²SCAN and HSE06, without strain and with an older build. Other low shapes or spins were tried again here, and any that came lower was taken. HSE06 relaxed the atoms to 0.005 eV/Å without strain, and to 0.01 at each strain of the series. DD-r²SCAN and r²SCAN each moved the atoms again, without strain. Each method has its own lattice and elastic constants, and its cutoff's middle is 390 eV in HSE06, 570 eV in DD-r²SCAN and 570 eV in r²SCAN. DD-r²SCAN is a dielectric-dependent global hybrid on r²SCAN, whose 8.5% of exact exchange is the inverse of r²SCAN's optical permittivity. G₀W₀ gives only the slope of the host's gap, on r²SCAN's orbitals and lattice and among 6×6×6 k-points, and warned that its gap or screening isn't converged. Each relaxed cell was searched for lower electronic states, with an open shell's net spin held. A strained one starts from the unstrained structure and magnetic order, so another form may come lower under strain. Dipoles come from the stress less the perfect supercell's, averaged over the defect's own symmetry. Charged formation energies have Kumagai and Oba's correction, with r²SCAN's static permittivity and its slope in the strain. Their dipoles take the band edge's own slope, in place of the program's estimated offset.", "known_error": "Against measurements, and as a share of their mean size, HSE06 missed the volumes of 12 dopants in Si, Ge, GaAs and diamond by 20% on average, the pressure shifts of 16 levels in Si, Ge, GaAs and InP by 19%, and the traceless dipoles of 6 defects in Si and diamond by 26%, with every clear sign right. Most of those levels' shifts are largely the band's own. No other host was checked, and so no oxide or nitride.", "definitions": "Strain and stress are positive in tension. The conventional cell's a lies along x and its b in the plane of x and y, and tensors are listed as xx, yy, zz, yz, xz and xy. The elastic dipole is minus the formation energy's slope in the strain, with the atoms' chemical potentials fixed. The relaxation volume is that energy's slope in the pressure, where 1 Å³ is 6.24 meV/GPa. It's the crystal's change of volume at a fixed number of sites. An atom's listed neighbours are only its nearest, and may leave out bonds that are over about a tenth longer. A charged defect's values depend on where its electrons go, and have the Fermi level tied to the valence band's top unless they name the conduction band. Where a strain splits either edge, dipoles and slopes take its mean, while the series takes the highest valence state and the lowest conduction one. Under biaxial strain the crystal is a film on the named plane with a free face, and under uniaxial stress a bar along the named direction with free sides, both by linear elasticity. Slopes are for the printed orientation under each equivalent plane or direction. The series takes at each sign the one that lowers the energy most, as if the defect could turn. Each charge is oriented and turned by itself, so the difference of two charges' printed slopes needn't be a level's.", "notes": ["At the charge +1: Another spin lay close in the search, so the spin is uncertain.", "At the charge 0: Another spin lay close in the search, so the spin is uncertain."], "host_crystal": {"space_group": "Fd-3m", "a_b_c_Å": {"HSE06": [5.439, 5.439, 5.439], "DD-r²SCAN": [5.438, 5.438, 5.438], "r²SCAN": [5.444, 5.444, 5.444]}, "volume_per_atom_Å3": {"HSE06": 20.11, "DD-r²SCAN": 20.1, "r²SCAN": 20.17}, "bulk_modulus_GPa": {"HSE06": 98, "DD-r²SCAN": 99, "r²SCAN": 97}, "elastic_constants_in_HSE06_GPa": {"C11": 169, "C12": 63, "C44": 81}, "band_gap_eV": {"HSE06": 1.14, "DD-r²SCAN": 1.13, "r²SCAN": 0.77}, "gap_under_pressure_meV_per_GPa": {"HSE06": -17.8, "DD-r²SCAN": -17.0, "r²SCAN": -17.7, "G₀W₀": -15.4}, "dipole_to_add_per_unit_charge_for_the_conduction_band_in_HSE06_eV": [-1.7, -1.7, -1.7, 0.0, 0.0, 0.0]}, "states": [{"charge": 1, "net_spin_μB": 0, "structure_in_HSE06": {"point_group_within_0.04_Å": "3m", "in_words": "One Zn has 1 Si at 2.29 Å, 1 Co at 2.41 Å and 3 Si at 2.54 Å, and lies 0.23 Å from a site of Si, which in the perfect crystal has 4 neighbours at a mean 2.35 Å. One Co lies between the sites, with 1 Zn at 2.41 Å, 6 Si at 2.51 to 2.62 Å and 3 Si at 2.85 Å. The largest moments, in μB, are 1.58 on Co, -0.18 on Si, -0.18 on Si and -0.18 on Si.", "nearest_atoms_Å": ["Zn 0.69 -0.69 -0.69", "Co -0.69 0.69 0.69", "Si 2.02 -2.02 -2.02", "Si -2.22 -0.58 2.22", "Si 0.58 2.22 2.22", "Si -2.22 2.22 -0.58", "Si -0.88 -1.92 0.88", "Si 1.92 0.88 0.88", "Si -0.88 0.88 -1.92", "Si -0.80 3.54 0.80", "Si -3.54 0.80 0.80", "Si -0.80 0.80 3.54"]}, "Bader_charges_and_volumes_in_HSE06": "Zn +0.16 e and 17.1 Å³; Co +0.22 e and 13.2 Å³", "elastic_dipole_eV": {"HSE06": [3.9, 3.9, 3.9, 3.3, -3.3, -3.3], "DD-r²SCAN": [2.8, 2.8, 2.8, 3.4, -3.4, -3.4], "r²SCAN": [1.8, 1.8, 1.8, 3.7, -3.7, -3.7]}, "relaxation_volume_Å3": {"HSE06": 6.4, "DD-r²SCAN": 4.6, "r²SCAN": 3.0}, "relaxation_volume_with_the_Fermi_level_at_the_conduction_band_Å3": {"HSE06": 3.6, "DD-r²SCAN": 1.8, "r²SCAN": 0.2}, "slopes_of_the_formation_energy": {"meV_per_%_of_biaxial_strain": {"(0 0 1), (0 1 0), (1 0 0)": {"HSE06": -49, "DD-r²SCAN": -36, "r²SCAN": -23}}, "meV_per_%_of_strain_under_uniaxial_stress": {"[1 1 0], [1 0 1], [0 1 -1]": {"HSE06": 12, "DD-r²SCAN": 19, "r²SCAN": 28}, "[1 -1 0], [1 0 -1], [0 1 1]": {"HSE06": -58, "DD-r²SCAN": -52, "r²SCAN": -50}}}}, {"charge": 0, "net_spin_μB": 1, "structure_in_HSE06": {"point_group_within_0.04_Å": "m", "in_words": "One Co lies between the sites, with 1 Zn at 2.40 Å, 6 Si at 2.45 to 2.65 Å and 3 Si at 2.81 to 2.83 Å. One Zn has 3 Si at 2.29 to 2.43 Å, 1 Co at 2.40 Å and 1 Si at 2.60 Å, and lies 0.22 Å from a site of Si, which in the perfect crystal has 4 neighbours at a mean 2.35 Å. The largest moments, in μB, are 1.66 on Co and -0.21 on Si.", "nearest_atoms_Å": ["Co 0.72 0.63 -0.72", "Zn -0.72 -0.63 0.72", "Si -2.00 -2.05 2.00", "Si -1.92 0.76 -0.87", "Si 0.88 0.76 1.92", "Si 2.21 -0.62 -2.21", "Si -0.62 2.16 -2.21", "Si 2.21 2.16 0.62", "Si 0.86 -1.96 -0.86", "Si 0.78 0.76 -3.53", "Si 3.53 0.76 -0.78", "Si 0.79 3.46 -0.79"]}, "Bader_charges_and_volumes_in_HSE06": "Co +0.24 e and 13.0 Å³; Zn +0.14 e and 16.7 Å³", "elastic_dipole_eV": {"HSE06": [4.3, 1.9, 4.3, -3.2, 0.3, 3.2], "DD-r²SCAN": [3.2, 0.8, 3.2, -3.2, 0.2, 3.2], "r²SCAN": [2.5, -0.4, 2.5, -3.4, -0.2, 3.4]}, "relaxation_volume_Å3": {"HSE06": 5.7, "DD-r²SCAN": 3.9, "r²SCAN": 2.5}, "slopes_of_the_formation_energy": {"meV_per_%_of_biaxial_strain": {"(0 0 1), (1 0 0)": {"HSE06": -30, "DD-r²SCAN": -16, "r²SCAN": -3}, "(0 1 0)": {"HSE06": -71, "DD-r²SCAN": -59, "r²SCAN": -52}}, "meV_per_%_of_strain_under_uniaxial_stress": {"[1 1 0], [0 1 -1]": {"HSE06": -48, "DD-r²SCAN": -42, "r²SCAN": -37}, "[1 -1 0], [0 1 1]": {"HSE06": 20, "DD-r²SCAN": 27, "r²SCAN": 34}, "[1 0 -1]": {"HSE06": -30, "DD-r²SCAN": -25, "r²SCAN": -26}, "[1 0 1]": {"HSE06": -36, "DD-r²SCAN": -30, "r²SCAN": -22}}}}, {"charge": -1, "net_spin_μB": 2, "structure_in_HSE06": {"point_group_within_0.04_Å": "3m", "in_words": "One Co lies between the sites, with 1 Zn at 2.40 Å, 3 Si at 2.47 to 2.48 Å and 6 Si at 2.66 to 2.77 Å. One Zn has 4 Si at 2.30 to 2.43 Å and 1 Co at 2.40 Å, and lies 0.15 Å from a site of Si, which in the perfect crystal has 4 neighbours at a mean 2.35 Å. The largest moments, in μB, are 1.75 on Co.", "nearest_atoms_Å": ["Co 0.69 0.69 -0.69", "Zn -0.69 -0.69 0.69", "Si -2.02 -2.02 2.02", "Si -1.96 0.77 -0.77", "Si 0.77 0.77 1.96", "Si 0.77 -1.96 -0.77", "Si -0.68 2.15 -2.15", "Si 2.15 2.15 0.68", "Si 2.15 -0.68 -2.15", "Si 0.74 3.46 -0.75", "Si 0.74 0.74 -3.46", "Si 3.46 0.74 -0.75"]}, "Bader_charges_and_volumes_in_HSE06": "Co +0.27 e and 12.7 Å³; Zn +0.12 e and 16.2 Å³", "elastic_dipole_eV": {"HSE06": [3.1, 3.1, 3.1, -0.8, -0.8, 0.8], "DD-r²SCAN": [2.1, 2.1, 2.1, -0.8, -0.8, 0.8], "r²SCAN": [1.3, 1.3, 1.3, -1.0, -1.0, 1.0]}, "relaxation_volume_Å3": {"HSE06": 5.1, "DD-r²SCAN": 3.3, "r²SCAN": 2.1}, "relaxation_volume_with_the_Fermi_level_at_the_conduction_band_Å3": {"HSE06": 7.9, "DD-r²SCAN": 6.1, "r²SCAN": 4.9}, "slopes_of_the_formation_energy": {"meV_per_%_of_biaxial_strain": {"(0 0 1), (0 1 0), (1 0 0)": {"HSE06": -39, "DD-r²SCAN": -26, "r²SCAN": -16}}, "meV_per_%_of_strain_under_uniaxial_stress": {"[1 1 0], [1 0 -1], [0 1 -1]": {"HSE06": -27, "DD-r²SCAN": -21, "r²SCAN": -18}, "[1 -1 0], [0 1 1], [1 0 1]": {"HSE06": -10, "DD-r²SCAN": -4, "r²SCAN": 3}}}}], "levels": [{"transition": "(+1/0)", "notes": ["In r²SCAN it lies outside the gap."], "above_the_valence_band_eV": {"HSE06": 0.09, "DD-r²SCAN": 0.08, "r²SCAN": -0.04}, "growth_of_its_distance_from_the_valence_band_meV_per_GPa": {"HSE06": -5, "DD-r²SCAN": -4, "r²SCAN": -3}, "growth_of_its_distance_from_the_conduction_band_meV_per_GPa": {"HSE06": -13, "DD-r²SCAN": -13, "r²SCAN": -14}}, {"transition": "(0/-1)", "above_the_valence_band_eV": {"HSE06": 0.38, "DD-r²SCAN": 0.37, "r²SCAN": 0.23}, "growth_of_its_distance_from_the_valence_band_meV_per_GPa": {"HSE06": -4, "DD-r²SCAN": -4, "r²SCAN": -3}, "growth_of_its_distance_from_the_conduction_band_meV_per_GPa": {"HSE06": -14, "DD-r²SCAN": -13, "r²SCAN": -15}}], "agreement_of_the_methods": "Each of the defect's volumes and slopes has 3 methods. Of the 20 that aren't close to zero, they differ on the sign of 1 (the uniaxial slope for the charge -1 on [1 -1 0]), and their range is a median 40% of the largest size. They agree on the order of the charges' volumes.", "series_in_HSE06": {"hydrostatic_pressure": {"volume_change_%": [-1.5, 0.0, 1.5], "pressure_GPa": [1.52, 0.0, -1.42], "band_gap_eV": [1.109, 1.136, 1.162], "charge_+1": {"change_in_formation_energy_meV": [58, 0, -59], "the_same_at_the_conduction_band_meV": [31, 0, -33], "mean_distance_from_Zn_to_its_4_nearest_Si_Å": [2.46, 2.477, 2.494], "mean_distance_from_Co_to_its_1_nearest_Zn_Å": [2.402, 2.407, 2.412]}, "charge_0": {"change_in_formation_energy_meV": [52, 0, -52], "mean_distance_from_Co_to_its_1_nearest_Zn_Å": [2.4, 2.403, 2.407], "mean_distance_from_Zn_to_its_3_nearest_Si_Å": [2.374, 2.386, 2.398]}, "charge_-1": {"change_in_formation_energy_meV": [46, 0, -47], "mean_distance_from_Co_to_its_1_nearest_Zn_Å": [2.398, 2.404, 2.41], "mean_distance_from_Zn_to_its_4_nearest_Si_Å": [2.382, 2.395, 2.408]}, "(+1/0)_above_the_valence_band_eV": [0.083, 0.09, 0.096], "(0/-1)_above_the_valence_band_eV": [0.378, 0.384, 0.389]}, "biaxial_strain_on_(0 0 1)_unless_another_is_named": {"strain_%": [-2.0, -1.0, 0.0, 1.0, 2.0], "stress_GPa": [-3.92, -1.9, 0.0, 1.8, 3.49], "volume_change_per_unit_strain": 1.26, "band_gap_eV": [0.89, 1.015, 1.136, 0.965, 0.799], "rise_of_the_valence_top_beyond_its_mean_slope_meV": [97, 46, 0, 86, 169], "what_spin–orbit_coupling_would_add_to_that_rise_meV": [0, 0, 0, -14, -16], "charge_+1": {"change_in_formation_energy_meV": [125, 80, 0, 25, 28], "the_same_at_the_conduction_band_meV": [-121, -41, 0, -146, -309], "mean_distance_from_Zn_to_its_4_nearest_Si_Å": [2.443, 2.462, 2.477, 2.49, 2.503], "mean_distance_from_Co_to_its_1_nearest_Zn_Å": [2.399, 2.402, 2.407, 2.408, 2.412]}, "charge_0": {"plane": ["(0 0 1)", "(0 0 1)", null, "(0 1 0)", "(0 1 0)"], "change_in_formation_energy_meV": [-10, 4, 0, -78, -167], "mean_distance_from_Co_to_its_1_nearest_Zn_Å": [2.403, 2.403, 2.403, 2.408, 2.413], "mean_distance_from_Zn_to_its_3_nearest_Si_Å": [2.385, 2.396, 2.386, 2.396, 2.407]}, "charge_-1": {"change_in_formation_energy_meV": [-27, -9, 0, -127, -256], "mean_distance_from_Co_to_its_1_nearest_Zn_Å": [2.396, 2.4, 2.404, 2.406, 2.411], "mean_distance_from_Zn_to_its_4_nearest_Si_Å": [2.374, 2.385, 2.395, 2.407, 2.419]}, "(+1/0)_above_the_valence_band_eV": [-0.046, 0.014, 0.09, -0.014, -0.106], "notes": ["At -2%, +1% and +2%, (+1/0) lies in the valence band, so the charge +1 isn't stable in the gap there, though the supercell holds it."], "(0/-1)_above_the_valence_band_eV": [0.367, 0.371, 0.384, 0.335, 0.295]}, "uniaxial_stress_along_[1 1 0]_unless_another_is_named": {"strain_%": [-1.0, 0.0, 1.0], "stress_GPa": [-1.76, 0.0, 1.7], "volume_change_per_unit_strain": 0.59, "band_gap_eV": [1.027, 1.136, 1.048], "rise_of_the_valence_top_beyond_its_mean_slope_meV": [74, 0, 40], "what_spin–orbit_coupling_would_add_to_that_rise_meV": [-13, 0, -5], "charge_+1": {"direction": ["[1 1 0]", null, "[1 -1 0]"], "change_in_formation_energy_meV": [57, 0, -24], "the_same_at_the_conduction_band_meV": [-52, 0, -112], "mean_distance_from_Zn_to_its_4_nearest_Si_Å": [2.471, 2.477, 2.483], "mean_distance_from_Co_to_its_1_nearest_Zn_Å": [2.408, 2.407, 2.411]}, "charge_0": {"direction": ["[1 -1 0]", null, "[1 1 0]"], "change_in_formation_energy_meV": [-44, 0, -49], "mean_distance_from_Co_to_its_1_nearest_Zn_Å": [2.406, 2.403, 2.406], "mean_distance_from_Zn_to_its_3_nearest_Si_Å": [2.403, 2.386, 2.394]}, "charge_-1": {"direction": ["[1 -1 0]", null, "[1 1 0]"], "change_in_formation_energy_meV": [-66, 0, -67], "mean_distance_from_Co_to_its_1_nearest_Zn_Å": [2.404, 2.404, 2.408], "mean_distance_from_Zn_to_its_4_nearest_Si_Å": [2.392, 2.395, 2.402]}, "(+1/0)_above_the_valence_band_eV": [-0.011, 0.09, 0.064], "notes": ["At -1%, (+1/0) lies in the valence band, so the charge +1 isn't stable in the gap there, though the supercell holds it."], "(0/-1)_above_the_valence_band_eV": [0.362, 0.384, 0.366]}}, "run_times": ["r²SCAN relaxation and search for lower states of the perfect supercell, in the DFT code (256 atoms): 229 s on 16 vCPUs (AMD EPYC).", "r²SCAN relaxation, in the DFT code, 4 runs (257 atoms): 367 to 572 s each on 16 vCPUs (AMD EPYC 9755, Intel Xeon).", "HSE06 relaxation and search for lower states of the perfect supercell, in the DFT code (256 atoms): 30 s on one H200.", "HSE06 relaxation, in the DFT code, 4 runs (257 atoms): 24 to 46 s each on one H100.", "HSE06 relaxation and search for lower states, in the DFT code, 3 runs (257 atoms): 50 to 55 s each on one H100.", "HSE06 relaxations and searches for lower states under strain of the perfect supercell, in the DFT code, 3 runs (256 atoms): 59 to 105 s each on one H100.", "HSE06 relaxations and searches for lower states under strain of the perfect supercell, in the DFT code, 2 runs (256 atoms): 61 to 65 s each on one H200.", "HSE06 relaxations and searches for lower states under strain, in the DFT code, 3 runs (257 atoms): 333 to 399 s each on one H100.", "DD-r²SCAN relaxation and search for lower states of the perfect supercell, in the DFT code (256 atoms): 62 s on one H200.", "DD-r²SCAN relaxation and search for lower states, in the DFT code, 3 runs (257 atoms): 81 to 90 s each on one H100.", "r²SCAN relaxation and search for lower states, in the DFT code, 3 runs (257 atoms): 645 to 964 s each on 16 vCPUs (AMD EPYC 9755, Intel Xeon 6975P-C)."]}